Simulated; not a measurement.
{"formula": "Hf2Mn2Al", "space_group": "P4/mbm", "property": "magnetocrystalline anisotropy and orbital moments", "method": {"name": "r²SCAN with spin–orbit coupling, in the projected form, by second variation, summed by tetrahedra, without the spins' canting", "program": "dft", "known_error": "On 20 ferromagnetic metals in our tests, given their measured structures and orders, it had the measured easy direction for 16 and the anisotropy constant within a factor of two for 10, but another order can reverse its sign. r²SCAN has no unique form for spins that can tilt. On 60 random magnets with small cells, in the DFT code but with smearing, older PAW data and coarser k-meshes, the spin–orbit part in its multicollinear form, which we trust less, differed from the projected form's by a median of 21%, and had the other sign for 6."}, "notes": ["The anisotropy field is 2K/M, the magnetic hardness is √(K/μ₀M²), and the bound on the energy product is for a coercivity as large as that field.", "With so heavy an element, second variation can be a third off a self-consistent result.", "The anisotropy is for 0 K, and includes the dipolar energy. We haven't tested the orbital moments against measurements.", "The remaining notes are on the crystal's structure and ground state.", "r²SCAN can give a metal moments that are too large, or that the real one lacks, and can choose the wrong order.", "r²SCAN's large moments on Mn made several metals' volumes over 5% too large in our tests."], "values": {"anisotropy_constant_MJ_per_m3": 2.17, "anisotropy_energy_meV_per_magnetic_atom": 0.59, "easy_axis": "c", "direction_is_clear_of_the_k_point_error": true, "anisotropy_field_T": 7.8, "magnetic_hardness_parameter": 2.35, "bound_on_the_energy_product_kJ_per_m3": 99, "spin_magnetisation_T": 0.7, "orbital_moments_μB": {"spins along c": {"Hf": -0.029, "Mn": -0.008, "Al": -0.01}, "spins along a": {"Hf": -0.023, "Mn": -0.012, "Al": -0.003}}}, "structure": {"cell": {"a": 6.903, "c": 3.653}, "sites": [["Hf", "4g", 0.1691, 0.6691, 0], ["Mn", "4h", 0.3696, 0.8696, 0.5], ["Al", "2b", 0, 0, 0.5]], "relaxed_in": "r²SCAN", "starting_structure": "a guess, made by putting other elements into a known structure and scaling its cell"}, "ground_state": {"method": "r²SCAN", "program": "dft", "energy_above_hull_meV_per_atom": 129, "magnetic_order": "ferromagnetic"}, "notes_on_the_results": {"notes": ["Spin–orbit coupling is added to the collinear state by second variation. In r²SCAN the spin moments within atomic spheres are Hf −0.25, Mn 3.09 μB.", "The easy axis is c. Spins at right angles to it, along a, cost 0.59 meV per magnetic atom more, so K = 2.17 MJ/m³, to within about 0.34 from the k-points and how they are summed.", "In meV per magnetic atom, the energy along a less that along c is made of +0.43 from spin–orbit coupling in second variation with smearing, +0.19 from removing the smearing and −0.03 from the dipolar fields between the atoms (without a sample's shape). Half the change in each element's spin–orbit energy is Hf +0.20, Mn +0.09, Al −0.01. That splits what two elements cause together equally between them, and would add up to the first part if second order were exact. Here the shares add up to +0.29, which is far from it, so they are at best a rough guide to which element causes the anisotropy.", "Orbital moments are means over a site's atoms, projected on orthogonalised (Löwdin) atomic orbitals, in second variation, and positive where parallel to the atom's spin.", "The dipolar part is summed over the spin density of the run without spin–orbit coupling. It leaves out each atom's field on itself, taking an atom to be all the points that lie nearest to it.", "In its projected form, r²SCAN sees the spin density only along the direction that is being tested, so a tilt of the spins away from that direction has no exchange field. Symmetry lets the spins cant when they lie along some of these directions. The projected form leaves out the energy of that canting, which can exceed the whole anisotropy, and reverse its sign.", "The finest k-mesh has 6,750 points. The directions' energies are summed on it by tetrahedra, which have no smearing but converge more slowly with the k-mesh. The density, the spin and orbital moments and the elements' shares have a Gaussian smearing of 0.1 eV. The PAW data and the cutoff, of 528 eV, are the defaults of the DFT code."]}, "run_times": {"this_property": ["r²SCAN single point (10 atoms, 250 k-points, spin-polarised): 35 s on 4 vCPUs (Intel Xeon).", "NumPy and SciPy, dipolar sum over the spin density: 8 s on 4 vCPUs (Intel Xeon).", "r²SCAN single point with force-theorem magnetic anisotropy, continued from the converged state, 2 runs (10 atoms, 250 k-points, spin-polarised): 5.0 min (2,000-point k-mesh for the non-self-consistent bands) and 11 min (6,750-point k-mesh for the non-self-consistent bands) on 4 vCPUs (Intel Xeon).", "Together these used 66 vCPU-minutes."]}}